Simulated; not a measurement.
{"formula": "ZrMn4As2", "space_group": "P4_2/mnm", "property": "plasma frequency and Fermi velocity", "method": {"name": "r²SCAN", "program": "The DFT code and BoltzTraP2 26.3.1", "known_error": "In our tests on 28 metals, its plasma frequencies missed the measured ones by 13% in the median and were mostly too high, most of all in the magnets Fe and FeSn, at 1.7 and 2.6 times the measured."}, "notes": ["BoltzTraP2 interpolated the bands from 425 irreducible k-points. The sums over the Fermi surface are at 300 K, without spin–orbit coupling. The plasma frequency is Drude's, unscreened. All electrons are taken to have one mean free path λ, which isn't calculated. Correlations that make electrons heavier are left out.", "These are the figures of the magnetic order that is given, and can change much with that order.", "The remaining notes are on the crystal's structure and ground state.", "r²SCAN can give a metal moments that are too large, or that the real one lacks, and can choose the wrong order.", "r²SCAN's large moments on Mn made several metals' volumes over 5% too large in our tests."], "structure": {"cell": {"a": 7.303, "c": 3.941}, "sites": [["Zr", "2a", 0, 0, 0], ["Mn", "8i", 0.1499, 0.5953, 0], ["As", "4f", 0.2955, 0.2955, 0]], "relaxed_in": "r²SCAN", "starting_structure": "a guess, made by putting other elements into another crystal's structure, and relaxing or resizing it with learned potentials"}, "values": {"plasma_frequency_eV": 2.13, "rms_fermi_velocity_1e5_m_per_s": 1.87, "resistivity_times_mean_free_path_1e-16_ohm_m2": 22.7, "lowest_plasma_frequency_eV": 1.96, "highest_plasma_frequency_eV": 2.21, "resistivity_times_mean_free_path_along_best_axis_1e-16_ohm_m2": 20.8, "resistivity_times_mean_free_path_along_worst_axis_1e-16_ohm_m2": 27.9}, "ground_state": {"method": "r²SCAN", "program": "dft", "energy_above_hull_meV_per_atom": 88, "magnetic_order": "antiferromagnetic"}, "notes_on_the_results": {"notes": ["The plasma frequency is 2.21 eV in the ab plane and 1.96 along c, with a root mean square of 2.13. On their own k-mesh, these sums have 0.75 states per eV and atom at the Fermi level.", "The resistivity times λ is 20.8 × 10⁻¹⁶ Ω m² in the ab plane and 27.9 along c, with a harmonic mean of 22.7."]}, "run_times": {"this_property": ["r²SCAN single point with band energies, 5 runs (14 atoms, 400 k-points, spin-polarised): from 60 s (bands at 176 k-points) to 1.9 min (bands at 320 k-points) on 16 vCPUs (Intel Xeon), summing to 6.6 min.", "BoltzTraP2, band interpolation and Boltzmann transport, 3 runs (14 atoms, 14 bands): from 4 s (72 irreducible k-points) to 4 s (425 irreducible k-points) on 4 vCPUs (AMD EPYC), summing to 12 s.", "Together these used 1.8 vCPU-hours."]}}